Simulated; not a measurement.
{"property": "how strain changes a point defect's energies", "host": "monoclinic ZrO2", "formula": "ZrO2", "defect": "Al on a site of Zr paired with F on a site of O", "symbol": "Al_Zr–F_O", "method": "Plane-wave PAW DFT, in a supercell of 144 sites with one k-point away from Γ, Gaussian smearing of 0.01 eV and no symmetry, at 0 K and without vibrations, dispersion or spin–orbit coupling. Each charge starts from its own lowest site, structure and spin, which a search of many sites, rebonded shapes and random moves had found in r²SCAN and HSE06, without strain and with an older build. HSE06 relaxed the atoms to 0.005 eV/Å without strain, and to 0.01 at each strain of the series. DD-r²SCAN and r²SCAN each moved the atoms again, without strain. Each method has its own lattice and elastic constants, and its cutoff's middle is 510 eV in HSE06, 570 eV in DD-r²SCAN and 570 eV in r²SCAN. DD-r²SCAN is a dielectric-dependent global hybrid on r²SCAN, whose 20.6% of exact exchange is the inverse of r²SCAN's optical permittivity. Each relaxed cell was searched for lower electronic states. A strained one starts from the unstrained structure and magnetic order, so another form may come lower under strain. Dipoles come from the stress less the perfect supercell's, averaged over the defect's own symmetry.", "known_error": "Against measurements, and as a share of their mean size, HSE06 missed the volumes of 12 dopants in Si, Ge, GaAs and diamond by 20% on average, the pressure shifts of 16 levels in Si, Ge, GaAs and InP by 19%, and the traceless dipoles of 6 defects in Si and diamond by 26%, with every clear sign right. Most of those levels' shifts are largely the band's own. No other host was checked, and so no oxide or nitride.", "definitions": "Strain and stress are positive in tension. The conventional cell's a lies along x and its b in the plane of x and y, and tensors are listed as xx, yy, zz, yz, xz and xy. The elastic dipole is minus the formation energy's slope in the strain, with the atoms' chemical potentials fixed. The relaxation volume is that energy's slope in the pressure, where 1 Å³ is 6.24 meV/GPa. It's the crystal's change of volume at a fixed number of sites. An atom's listed neighbours are only its nearest, and may leave out bonds that are over about a tenth longer. Under biaxial strain the crystal is a film on the named plane with a free face, and under uniaxial stress a bar along the named direction with free sides, both by linear elasticity. The values hold only for the printed form and its copies under the host's symmetry. Any form on an unlike site or along an unlike bond wasn't strained, though it can lie close in energy and have slopes of the other sign.", "notes": ["By the search it can also take the charge +1, at which it wasn't strained."], "host_crystal": {"space_group": "P2_1/c", "a_b_c_Å": {"HSE06": [5.15, 5.197, 5.323], "DD-r²SCAN": [5.135, 5.199, 5.305], "r²SCAN": [5.153, 5.225, 5.33]}, "β_in_HSE06_degrees": 99.6, "volume_per_atom_Å3": {"HSE06": 11.71, "DD-r²SCAN": 11.65, "r²SCAN": 11.8}, "bulk_modulus_GPa": {"HSE06": 203, "DD-r²SCAN": 185, "r²SCAN": 176}, "elastic_constants_in_HSE06_GPa": {"C11": 344, "C12": 177, "C13": 107, "C15": 45, "C22": 393, "C23": 170, "C25": -6, "C33": 293, "C35": 1, "C44": 87, "C46": -10, "C55": 92, "C66": 130}, "band_gap_eV": {"HSE06": 5.3, "DD-r²SCAN": 6.02, "r²SCAN": 4.15}, "gap_under_pressure_meV_per_GPa": {"HSE06": -3.6, "DD-r²SCAN": 1.9, "r²SCAN": 0.8}}, "states": [{"charge": 0, "net_spin_μB": 0, "structure_in_HSE06": {"point_group_within_0.1_Å": "1", "in_words": "One Al has 5 O at 1.85 to 2.00 Å, and lies 0.48 Å from a site of Zr, which in the perfect crystal has 7 neighbours at a mean 2.15 Å. One F has 2 Zr at 2.19 to 2.26 Å, 1 Al at 2.37 Å and 2 O at 2.59 to 2.62 Å, and lies on a site of O, which in the perfect crystal has 3 neighbours at a mean 2.08 Å.", "nearest_atoms_Å": ["Al 0.59 0.89 -0.51", "F -0.60 -0.86 0.54", "O -1.07 1.70 -0.50", "O 1.63 2.14 -1.44", "O -0.18 -0.04 -2.00", "O 1.24 1.86 1.08", "O 2.03 -0.40 -1.02", "Zr -2.41 -2.06 0.25", "Zr 0.16 -1.61 2.53", "O -1.58 -2.70 2.09", "O 1.75 -0.67 1.67"]}, "Bader_charges_and_volumes_in_HSE06": "Al +2.59 e and 3.6 Å³; F -0.84 e and 12.9 Å³; the perfect host's O -1.36 e and 12.7 Å³; the perfect host's Zr +2.73 e and 9.8 Å³", "elastic_dipole_eV": {"HSE06": [-5.3, -8.9, -1.1, -3.8, 0.8, -0.1], "DD-r²SCAN": [-5.5, -10.4, -0.7, -3.9, 0.8, -0.3], "r²SCAN": [-5.0, -9.9, -0.4, -3.5, 0.8, -0.4]}, "relaxation_volume_Å3": {"HSE06": -3.1, "DD-r²SCAN": -2.6, "r²SCAN": -2.5}, "slopes_of_the_formation_energy": {"meV_per_%_of_biaxial_strain": {"(0 0 1)": {"HSE06": 135, "DD-r²SCAN": 155, "r²SCAN": 147}}, "meV_per_%_of_strain_under_uniaxial_stress": {"[1 0 0]": {"HSE06": 20, "DD-r²SCAN": 13, "r²SCAN": 12}}}}], "agreement_of_the_methods": "Each of the defect's volumes and slopes has 3 methods. Of the 3 that aren't close to zero, they agree on every sign, and their range is a median 18% of the largest size. With r²SCAN in a supercell of 288 sites with its own shape and k-point, the relaxation volume of the charge 0 is -2.5 Å³ against -2.5, which differs by 1% of the host's volume per atom. Its dipole's components change by up to 0.1 eV and its principal values by 0.1, of at most 11.1.", "series_in_HSE06": {"hydrostatic_pressure": {"volume_change_%": [-1.5, 0.0, 1.5], "pressure_GPa": [2.91, 0.0, -3.05], "band_gap_eV": [5.294, 5.296, 5.311], "charge_0": {"change_in_formation_energy_meV": [-59, 0, 53], "mean_distance_from_Al_to_its_5_nearest_O_Å": [1.921, 1.92, 1.92], "mean_distance_from_F_to_its_2_nearest_Zr_Å": [2.233, 2.222, 2.211]}}, "biaxial_strain_on_(0 0 1)": {"strain_%": [-2.0, -1.0, 0.0, 1.0, 2.0], "stress_GPa": [-8.19, -4.09, 0.0, 3.97, 7.74], "volume_change_per_unit_strain": 1.05, "band_gap_eV": [5.553, 5.396, 5.296, 5.226, 5.17], "charge_0": {"change_in_formation_energy_meV": [-344, -156, 0, 114, 188], "mean_distance_from_Al_to_its_5_nearest_O_Å": [1.919, 1.921, 1.92, 1.922, 1.925], "mean_distance_from_F_to_its_2_nearest_Zr_Å": [2.292, 2.26, 2.222, 2.197, 2.181]}}, "uniaxial_stress_along_[1 0 0]": {"strain_%": [-1.0, 0.0, 1.0], "stress_GPa": [-2.3, 0.0, 2.43], "volume_change_per_unit_strain": 0.47, "band_gap_eV": [5.296, 5.296, 5.285], "charge_0": {"change_in_formation_energy_meV": [-18, 0, 20], "mean_distance_from_Al_to_its_5_nearest_O_Å": [1.921, 1.92, 1.921], "mean_distance_from_F_to_its_2_nearest_Zr_Å": [2.232, 2.222, 2.214]}}}, "run_times": ["HSE06 relaxation and search for lower states of the perfect supercell, in the DFT code (144 atoms): 37 s on one H200.", "HSE06 relaxation and search for lower states, in the DFT code (144 atoms): 35 s on one H100.", "HSE06 relaxations and searches for lower states under strain of the perfect supercell, in the DFT code, 2 runs (144 atoms): 54 to 107 s each on one H100.", "HSE06 relaxations and searches for lower states under strain of the perfect supercell, in the DFT code (144 atoms): 51 s on one H200.", "HSE06 relaxations and searches for lower states under strain, in the DFT code (144 atoms): 215 s on one H100.", "DD-r²SCAN relaxation and search for lower states of the perfect supercell, in the DFT code (144 atoms): 49 s on one H200.", "DD-r²SCAN relaxation and search for lower states, in the DFT code (144 atoms): 76 s on one H100.", "r²SCAN relaxation and search for lower states of the perfect supercell, in the DFT code (144 atoms): 147 s on 8 vCPUs (AMD EPYC).", "r²SCAN relaxation and search for lower states, in the DFT code (144 atoms): 295 s on 8 vCPUs (Intel Xeon).", "r²SCAN relaxation and search for lower states of the perfect supercell, in the DFT code (288 atoms): 646 s on 32 vCPUs (Intel Xeon).", "r²SCAN relaxation and search for lower states, in the DFT code (288 atoms): 452 s on 32 vCPUs (Intel Xeon)."]}